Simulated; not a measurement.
{"series": "Cu clusters on W(110), with half a layer of O in threefold hollows (2×1)", "what_changes": "the number of atoms", "about": "These values are gathered from the members' own records, and the series may have further members that aren't given here. A pair of members is compared in the methods that have both. The methods disagree on it if two put it in opposite orders, each by more than any stated margin, and it's otherwise too close to tell if one is within that margin. Signs are counted likewise. A percentage is null where the mean size is within the margin. Agreement between methods doesn't show that they're right.", "quantities": [{"quantity": "binding of the last atom, against a lone adatom, in eV", "methods_and_checks": ["Slab DFT in our DFT code, on the lowest flat and heaped clusters that a search with learned potentials and DFT found. Each semilocal method relaxed those, and any hybrid's or VASP's values are single points. A positive binding is a gain. One that breaks or much stretches a bond of the slab counts as reacted, and is used only where no other was found, or where most clusters react. A cluster is heaped if an atom sits on top of others, or stands over 1.2 Å above one and clearly further from the slab, so an upright one counts. Any other is called flat, and can be tilted, puckered or even three-dimensional. Either may be a saddle. This method missed our own marks against measurements. In r²SCAN+rVV10, dimers' binding on metals had a median error of 47% (0.09 eV; always guessing the measured median gives 34%), too strong in 6 of 14, with the right sign in 10 of 11 changes over 0.1 eV. Lone atoms' binding, nearly all on metals, had a median error of 26% (0.53 eV; always guessing the measured median gives 15%), too strong in 21 of 26, with the right sign in 48 of 62 changes over 0.1 eV. Whether the flat cluster of six is the lower gave the observed wetting in 50 of 59 pairs, and wrongly said 'wets' in 9 and 'does not wet' in 0, while guessing that metals alone are wetted gets 50. No nitride, silica or passivated face was among these. The search can miss a form's lowest cluster, and the slab, its mesh or a sheet's cell can be too small. A search of twice the effort from another seed, on 25 random pairs whose surface mostly stays intact, ended over 0.1 eV lower for 8 of 129 structures and as much higher for 1 (by at most 1.2 eV, or 11% of that one's binding against free atoms). It found 6 forms that the first hadn't, and missed 3. With a denser mesh (and a metal one layer thicker) or a wider sheet, the binding per atom of 12 clusters of four against free atoms moved by at most 0.09 eV (2%). Heaped less flat moved by at most 0.11 eV (10% of its mean size), but for one case whose new search missed the lowest heap, by 2.0 eV."], "members": [{"member": "2 atoms", "r²SCAN+rVV10": 0.37, "RPBE": 0.25, "PBEsol": 0.35}, {"member": "3 atoms", "r²SCAN+rVV10": 0.41, "RPBE": 0.29, "PBEsol": 0.38}, {"member": "4 atoms", "note": "Its own record lists doubts.", "r²SCAN+rVV10": -0.08}, {"member": "5 atoms", "note": "Its own record lists doubts.", "r²SCAN+rVV10": 0.06}, {"member": "6 atoms", "note": "A reacted structure lies 1.1 eV lower in r²SCAN+rVV10. Its own record lists doubts.", "r²SCAN+rVV10": 0.1, "RPBE": 0.03, "PBEsol": 0.06}], "agreement": {"margin": 0.05, "all methods": {"on_each_member's_sign": {"agree": 2, "disagree": 0, "too_close_to_tell": 1}, "on_each_pair's_order": {"agree": 2, "disagree": 0, "too_close_to_tell": 1}}, "RPBE against r²SCAN+rVV10": {"on_each_member's_sign": {"agree": 2, "disagree": 0, "too_close_to_tell": 1}, "on_each_pair's_order": {"agree": 2, "disagree": 0, "too_close_to_tell": 1}, "mean_difference": -0.103, "mean_absolute_difference_as_percent_of_the_mean_size": 35.2, "mean_absolute_difference_in_changes_between_members_as_percent_of_their_mean_size": 16.1}, "PBEsol against r²SCAN+rVV10": {"on_each_member's_sign": {"agree": 3, "disagree": 0}, "on_each_pair's_order": {"agree": 2, "disagree": 0, "too_close_to_tell": 1}, "mean_difference": -0.03, "mean_absolute_difference_as_percent_of_the_mean_size": 10.2, "mean_absolute_difference_in_changes_between_members_as_percent_of_their_mean_size": 6.5}}}, {"quantity": "energy per atom over the bulk metal, in eV", "methods_and_checks": ["Slab DFT in our DFT code, on the lowest flat and heaped clusters that a search with learned potentials and DFT found. Each semilocal method relaxed those, and any hybrid's or VASP's values are single points. A positive binding is a gain. One that breaks or much stretches a bond of the slab counts as reacted, and is used only where no other was found, or where most clusters react. A cluster is heaped if an atom sits on top of others, or stands over 1.2 Å above one and clearly further from the slab, so an upright one counts. Any other is called flat, and can be tilted, puckered or even three-dimensional. Either may be a saddle. This method missed our own marks against measurements. In r²SCAN+rVV10, dimers' binding on metals had a median error of 47% (0.09 eV; always guessing the measured median gives 34%), too strong in 6 of 14, with the right sign in 10 of 11 changes over 0.1 eV. Lone atoms' binding, nearly all on metals, had a median error of 26% (0.53 eV; always guessing the measured median gives 15%), too strong in 21 of 26, with the right sign in 48 of 62 changes over 0.1 eV. Whether the flat cluster of six is the lower gave the observed wetting in 50 of 59 pairs, and wrongly said 'wets' in 9 and 'does not wet' in 0, while guessing that metals alone are wetted gets 50. No nitride, silica or passivated face was among these. The search can miss a form's lowest cluster, and the slab, its mesh or a sheet's cell can be too small. A search of twice the effort from another seed, on 25 random pairs whose surface mostly stays intact, ended over 0.1 eV lower for 8 of 129 structures and as much higher for 1 (by at most 1.2 eV, or 11% of that one's binding against free atoms). It found 6 forms that the first hadn't, and missed 3. With a denser mesh (and a metal one layer thicker) or a wider sheet, the binding per atom of 12 clusters of four against free atoms moved by at most 0.09 eV (2%). Heaped less flat moved by at most 0.11 eV (10% of its mean size), but for one case whose new search missed the lowest heap, by 2.0 eV."], "members": [{"member": "2 atoms", "r²SCAN+rVV10": 0.77, "RPBE": 0.59, "PBEsol": 0.72}, {"member": "3 atoms", "r²SCAN+rVV10": 0.69, "RPBE": 0.53, "PBEsol": 0.65}, {"member": "4 atoms", "note": "Its own record lists doubts.", "r²SCAN+rVV10": 0.78}, {"member": "5 atoms", "note": "Its own record lists doubts.", "r²SCAN+rVV10": 0.8, "RPBE": 0.66, "PBEsol": 0.79}, {"member": "6 atoms", "note": "A reacted structure lies 1.1 eV lower in r²SCAN+rVV10. Its own record lists doubts.", "r²SCAN+rVV10": 0.81, "RPBE": 0.66, "PBEsol": 0.8}], "agreement": {"margin": 0.04, "all methods": {"on_each_member's_sign": {"agree": 4, "disagree": 0}, "on_each_pair's_order": {"agree": 3, "disagree": 0, "too_close_to_tell": 3}}, "RPBE against r²SCAN+rVV10": {"on_each_member's_sign": {"agree": 4, "disagree": 0}, "on_each_pair's_order": {"agree": 3, "disagree": 0, "too_close_to_tell": 3}, "mean_difference": -0.158, "mean_absolute_difference_as_percent_of_the_mean_size": 20.5, "mean_absolute_difference_in_changes_between_members_as_percent_of_their_mean_size": 33.3}, "PBEsol against r²SCAN+rVV10": {"on_each_member's_sign": {"agree": 4, "disagree": 0}, "on_each_pair's_order": {"agree": 3, "disagree": 0, "too_close_to_tell": 3}, "mean_difference": -0.0275, "mean_absolute_difference_as_percent_of_the_mean_size": 3.6, "mean_absolute_difference_in_changes_between_members_as_percent_of_their_mean_size": 38.5}}}, {"quantity": "heaped less flat, for the whole cluster (positive if flat is lower), in eV", "methods_and_checks": ["Slab DFT in our DFT code, on the lowest flat and heaped clusters that a search with learned potentials and DFT found. Each semilocal method relaxed those, and any hybrid's or VASP's values are single points. A positive binding is a gain. One that breaks or much stretches a bond of the slab counts as reacted, and is used only where no other was found, or where most clusters react. A cluster is heaped if an atom sits on top of others, or stands over 1.2 Å above one and clearly further from the slab, so an upright one counts. Any other is called flat, and can be tilted, puckered or even three-dimensional. Either may be a saddle. This method missed our own marks against measurements. In r²SCAN+rVV10, dimers' binding on metals had a median error of 47% (0.09 eV; always guessing the measured median gives 34%), too strong in 6 of 14, with the right sign in 10 of 11 changes over 0.1 eV. Lone atoms' binding, nearly all on metals, had a median error of 26% (0.53 eV; always guessing the measured median gives 15%), too strong in 21 of 26, with the right sign in 48 of 62 changes over 0.1 eV. Whether the flat cluster of six is the lower gave the observed wetting in 50 of 59 pairs, and wrongly said 'wets' in 9 and 'does not wet' in 0, while guessing that metals alone are wetted gets 50. No nitride, silica or passivated face was among these. The search can miss a form's lowest cluster, and the slab, its mesh or a sheet's cell can be too small. A search of twice the effort from another seed, on 25 random pairs whose surface mostly stays intact, ended over 0.1 eV lower for 8 of 129 structures and as much higher for 1 (by at most 1.2 eV, or 11% of that one's binding against free atoms). It found 6 forms that the first hadn't, and missed 3. With a denser mesh (and a metal one layer thicker) or a wider sheet, the binding per atom of 12 clusters of four against free atoms moved by at most 0.09 eV (2%). Heaped less flat moved by at most 0.11 eV (10% of its mean size), but for one case whose new search missed the lowest heap, by 2.0 eV."], "members": [{"member": "3 atoms", "r²SCAN+rVV10": 0.99, "RPBE": 0.58, "PBEsol": 0.99}, {"member": "4 atoms", "note": "Its own record lists doubts.", "r²SCAN+rVV10": 0.51}, {"member": "5 atoms", "note": "Its own record lists doubts.", "r²SCAN+rVV10": 0.22, "RPBE": -0.22, "PBEsol": 0.16}, {"member": "6 atoms", "note": "A reacted structure lies 1.1 eV lower in r²SCAN+rVV10. Its own record lists doubts.", "r²SCAN+rVV10": 0.01, "RPBE": -0.45, "PBEsol": -0.04}], "agreement": {"margin": 0.05, "all methods": {"on_each_member's_sign": {"agree": 1, "disagree": 1, "too_close_to_tell": 1}, "on_each_pair's_order": {"agree": 3, "disagree": 0}}, "RPBE against r²SCAN+rVV10": {"on_each_member's_sign": {"agree": 1, "disagree": 1, "too_close_to_tell": 1}, "on_each_pair's_order": {"agree": 3, "disagree": 0}, "mean_difference": -0.437, "mean_absolute_difference_as_percent_of_the_mean_size": 107.4, "mean_absolute_difference_in_changes_between_members_as_percent_of_their_mean_size": 5.1}, "PBEsol against r²SCAN+rVV10": {"on_each_member's_sign": {"agree": 2, "disagree": 0, "too_close_to_tell": 1}, "on_each_pair's_order": {"agree": 3, "disagree": 0}, "mean_difference": -0.0367, "mean_absolute_difference_as_percent_of_the_mean_size": 9.0, "mean_absolute_difference_in_changes_between_members_as_percent_of_their_mean_size": 6.1}}}]}